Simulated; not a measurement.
{"property": "how strain changes a point defect's energies", "host": "monoclinic HfO2", "formula": "HfO2", "defect": "Nb on a site of Hf paired with a vacancy of O", "symbol": "Nb_Hf–v_O", "method": "Plane-wave PAW DFT, in a supercell of 144 sites with one k-point away from Γ, Gaussian smearing of 0.01 eV and no symmetry, at 0 K and without vibrations, dispersion or spin–orbit coupling. Each charge starts from its own lowest site, structure and spin, which a search of many sites, rebonded shapes and random moves had found in r²SCAN and HSE06, without strain and with an older build. HSE06 relaxed the atoms to 0.005 eV/Å without strain, and to 0.01 at each strain of the series. DD-r²SCAN and r²SCAN each moved the atoms again, without strain. Each method has its own lattice and elastic constants, and its cutoff's middle is 510 eV in HSE06, 570 eV in DD-r²SCAN and 570 eV in r²SCAN. DD-r²SCAN is a dielectric-dependent global hybrid on r²SCAN, whose 22.0% of exact exchange is the inverse of r²SCAN's optical permittivity. Each relaxed cell was searched for lower electronic states, with an open shell's net spin held. A strained one starts from the unstrained structure and magnetic order, so another form may come lower under strain. Dipoles come from the stress less the perfect supercell's, averaged over the defect's own symmetry. Charged formation energies have Kumagai and Oba's correction, with r²SCAN's static permittivity and its slope in the strain. Their dipoles take the band edge's own slope, in place of the program's estimated offset.", "known_error": "Against measurements, and as a share of their mean size, HSE06 missed the volumes of 12 dopants in Si, Ge, GaAs and diamond by 20% on average, the pressure shifts of 16 levels in Si, Ge, GaAs and InP by 19%, and the traceless dipoles of 6 defects in Si and diamond by 26%, with every clear sign right. Most of those levels' shifts are largely the band's own. No other host was checked, and so no oxide or nitride.", "definitions": "Strain and stress are positive in tension. The conventional cell's a lies along x and its b in the plane of x and y, and tensors are listed as xx, yy, zz, yz, xz and xy. The elastic dipole is minus the formation energy's slope in the strain, with the atoms' chemical potentials fixed. The relaxation volume is that energy's slope in the pressure, where 1 Å³ is 6.24 meV/GPa. It's the crystal's change of volume at a fixed number of sites. An atom's listed neighbours are only its nearest, and may leave out bonds that are over about a tenth longer. So these volumes and the series leave out the new site that a vacancy's atom may take elsewhere, which its formation volume and enthalpy would include. A charged defect's values depend on where its electrons go, and have the Fermi level tied to the valence band's top unless they name the conduction band. Where a strain splits either edge, dipoles and slopes take its mean, while the series takes the highest valence state and the lowest conduction one. Under biaxial strain the crystal is a film on the named plane with a free face, and under uniaxial stress a bar along the named direction with free sides, both by linear elasticity. The values hold only for the printed form and its copies under the host's symmetry. Any form on an unlike site or along an unlike bond wasn't strained, though it can lie close in energy and have slopes of the other sign.", "notes": ["By the search it can also take the charge -3, -2, +2 and +3, at which it wasn't strained.", "All the methods share a supercell and k-point that needn't have the host's symmetry. Where an unpaired electron has nearly equal orbitals to choose from, that can pick one or turn the dipole."], "host_crystal": {"space_group": "P2_1/c", "a_b_c_Å": {"HSE06": [5.127, 5.174, 5.302], "DD-r²SCAN": [5.102, 5.164, 5.274], "r²SCAN": [5.113, 5.182, 5.295]}, "β_in_HSE06_degrees": 99.6, "volume_per_atom_Å3": {"HSE06": 11.56, "DD-r²SCAN": 11.42, "r²SCAN": 11.53}, "bulk_modulus_GPa": {"HSE06": 209, "DD-r²SCAN": 202, "r²SCAN": 195}, "elastic_constants_in_HSE06_GPa": {"C11": 358, "C12": 180, "C13": 107, "C15": 45, "C22": 421, "C23": 174, "C25": -9, "C33": 305, "C35": 2, "C44": 97, "C46": -11, "C55": 101, "C66": 141}, "band_gap_eV": {"HSE06": 5.72, "DD-r²SCAN": 6.59, "r²SCAN": 4.59}, "gap_under_pressure_meV_per_GPa": {"HSE06": 0.4, "DD-r²SCAN": 7.8, "r²SCAN": 5.4}, "dipole_to_add_per_unit_charge_for_the_conduction_band_in_HSE06_eV": [0.9, 1.7, -2.1, 0.0, -2.7, 0.0]}, "states": [{"charge": 1, "net_spin_μB": 0, "structure_in_HSE06": {"point_group_within_0.1_Å": "1", "in_words": "One Nb has 6 O at 1.92 to 2.25 Å, and lies on a site of Hf, which in the perfect crystal has 7 neighbours at a mean 2.15 Å. A site of O, which in the perfect crystal has 4 neighbours at a mean 2.20 Å, is empty, with 1 Nb at 2.17 Å and 3 Hf at 2.18 to 2.29 Å from its middle.", "nearest_atoms_Å": ["Nb 0.79 -0.54 -0.52", "O 1.94 0.86 -1.16", "O 2.43 -1.68 -0.14", "O 0.14 -1.99 -1.83", "O 1.48 0.08 1.36", "O -0.35 0.46 -2.03", "Hf -1.44 2.03 -0.94", "O -0.30 -2.06 0.73", "Hf 0.39 1.58 2.14", "Hf -1.90 -1.05 1.73"]}, "Bader_charges_and_volumes_in_HSE06": "Nb +2.14 e and 14.7 Å³; the perfect host's Hf +2.77 e and 9.8 Å³; the perfect host's O -1.39 e and 12.5 Å³", "elastic_dipole_eV": {"HSE06": [-7.4, -5.4, -2.7, -1.8, 1.4, 0.4], "DD-r²SCAN": [-7.5, -5.3, -3.2, -1.7, 1.6, 0.4], "r²SCAN": [-6.9, -4.6, -3.1, -1.6, 1.4, 0.2]}, "relaxation_volume_Å3": {"HSE06": -3.9, "DD-r²SCAN": -4.4, "r²SCAN": -4.2}, "relaxation_volume_with_the_Fermi_level_at_the_conduction_band_Å3": {"HSE06": -3.9, "DD-r²SCAN": -3.2, "r²SCAN": -3.3}, "slopes_of_the_formation_energy": {"meV_per_%_of_biaxial_strain": {"(0 0 1)": {"HSE06": 108, "DD-r²SCAN": 102, "r²SCAN": 89}}, "meV_per_%_of_strain_under_uniaxial_stress": {"[1 0 0]": {"HSE06": 56, "DD-r²SCAN": 60, "r²SCAN": 55}}}}, {"charge": 0, "net_spin_μB": 1, "structure_in_HSE06": {"point_group_within_0.04_Å": "1", "in_words": "One Nb has 6 O at 2.03 to 2.24 Å, and lies on a site of Hf, which in the perfect crystal has 7 neighbours at a mean 2.15 Å. A site of O, which in the perfect crystal has 4 neighbours at a mean 2.20 Å, is empty, with 1 Nb at 2.07 Å and 3 Hf at 2.14 to 2.26 Å from its middle. The largest moments, in μB, are 0.79 on Nb.", "nearest_atoms_Å": ["Nb 0.76 -0.53 -0.48", "O 2.01 0.88 -1.25", "O 1.50 0.05 1.36", "O 2.51 -1.69 -0.18", "Hf -1.39 2.00 -0.95", "O 0.15 -2.03 -1.91", "O -0.33 0.45 -2.09", "O -0.28 -2.12 0.71", "Hf 0.39 1.57 2.08", "Hf -1.85 -1.05 1.67"]}, "Bader_charges_and_volumes_in_HSE06": "Nb +1.78 e and 15.8 Å³", "elastic_dipole_eV": {"HSE06": [-3.4, -4.5, -4.0, -1.4, -0.1, 0.4], "DD-r²SCAN": [-2.9, -4.2, -3.4, -1.5, -0.2, 0.5], "r²SCAN": [-2.9, -3.9, -3.6, -1.4, -0.2, 0.4]}, "relaxation_volume_Å3": {"HSE06": -2.9, "DD-r²SCAN": -2.5, "r²SCAN": -2.7}, "slopes_of_the_formation_energy": {"meV_per_%_of_biaxial_strain": {"(0 0 1)": {"HSE06": 42, "DD-r²SCAN": 38, "r²SCAN": 33}}, "meV_per_%_of_strain_under_uniaxial_stress": {"[1 0 0]": {"HSE06": 11, "DD-r²SCAN": 9, "r²SCAN": 10}}}}, {"charge": -1, "net_spin_μB": 2, "structure_in_HSE06": {"point_group_within_0.04_Å": "1", "in_words": "One Nb has 6 O at 2.12 to 2.26 Å, and lies 0.17 Å from a site of Hf, which in the perfect crystal has 7 neighbours at a mean 2.15 Å. A site of O, which in the perfect crystal has 4 neighbours at a mean 2.20 Å, is empty, with 1 Nb at 1.99 Å and 3 Hf at 2.10 to 2.23 Å from its middle. The largest moments, in μB, are 1.47 on Nb.", "nearest_atoms_Å": ["Nb 0.72 -0.52 -0.45", "Hf -1.33 1.96 -0.96", "O 1.61 0.11 1.37", "O 2.05 0.93 -1.27", "O 2.55 -1.71 -0.20", "O -0.27 -2.18 0.68", "Hf 0.43 1.56 2.06", "Hf -1.80 -1.03 1.63", "O -0.33 0.48 -2.16", "O 0.18 -2.09 -1.98"]}, "Bader_charges_and_volumes_in_HSE06": "Nb +1.42 e and 17.1 Å³", "elastic_dipole_eV": {"HSE06": [2.7, -1.6, -2.3, -0.1, -0.8, 1.2], "DD-r²SCAN": [4.1, -1.1, -0.3, -0.2, -1.0, 1.4], "r²SCAN": [3.6, -1.5, -0.8, -0.1, -0.9, 1.1]}, "relaxation_volume_Å3": {"HSE06": 0.0, "DD-r²SCAN": 1.4, "r²SCAN": 1.0}, "relaxation_volume_with_the_Fermi_level_at_the_conduction_band_Å3": {"HSE06": -0.1, "DD-r²SCAN": 0.2, "r²SCAN": 0.1}, "slopes_of_the_formation_energy": {"meV_per_%_of_biaxial_strain": {"(0 0 1)": {"HSE06": -35, "DD-r²SCAN": -36, "r²SCAN": -31}}, "meV_per_%_of_strain_under_uniaxial_stress": {"[1 0 0]": {"HSE06": -40, "DD-r²SCAN": -51, "r²SCAN": -47}}}}], "levels": [{"transition": "(+1/0)", "above_the_valence_band_eV": {"HSE06": 3.88, "DD-r²SCAN": 4.28, "r²SCAN": 3.19}, "growth_of_its_distance_from_the_valence_band_meV_per_GPa": {"HSE06": 7, "DD-r²SCAN": 12, "r²SCAN": 9}, "growth_of_its_distance_from_the_conduction_band_meV_per_GPa": {"HSE06": -6, "DD-r²SCAN": -4, "r²SCAN": -4}}, {"transition": "(0/-1)", "above_the_valence_band_eV": {"HSE06": 4.61, "DD-r²SCAN": 5.02, "r²SCAN": 3.86}, "growth_of_its_distance_from_the_valence_band_meV_per_GPa": {"HSE06": 18, "DD-r²SCAN": 25, "r²SCAN": 23}, "growth_of_its_distance_from_the_conduction_band_meV_per_GPa": {"HSE06": -18, "DD-r²SCAN": -17, "r²SCAN": -18}}], "agreement_of_the_methods": "Each of the defect's volumes and slopes has 3 methods. Of the 14 that aren't close to zero, they differ on the sign of 1 (the volume of the charge -1), and their range is a median 19% of the largest size. They agree on the order of the charges' volumes.", "series_in_HSE06": {"hydrostatic_pressure": {"volume_change_%": [-1.5, 0.0, 1.5], "pressure_GPa": [3.05, 0.0, -3.16], "band_gap_eV": [5.732, 5.718, 5.723], "charge_+1": {"change_in_formation_energy_meV": [-88, 0, 62], "the_same_at_the_conduction_band_meV": [-74, 0, 67], "mean_distance_from_Nb_to_its_5_nearest_O_Å": [2.044, 2.051, 2.058], "mean_distance_from_an_empty_site_of_O_to_its_neighbours_Å": [2.208, 2.227, 2.247]}, "charge_0": {"change_in_formation_energy_meV": [-60, 0, 52], "mean_distance_from_Nb_to_its_6_nearest_O_Å": [2.12, 2.132, 2.145], "mean_distance_from_an_empty_site_of_O_to_its_neighbours_Å": [2.16, 2.178, 2.196]}, "charge_-1": {"change_in_formation_energy_meV": [7, 0, 7], "mean_distance_from_Nb_to_its_6_nearest_O_Å": [2.183, 2.196, 2.21], "mean_distance_from_an_empty_site_of_O_to_its_neighbours_Å": [2.125, 2.141, 2.158]}, "(+1/0)_above_the_valence_band_eV": [3.905, 3.876, 3.866], "(0/-1)_above_the_valence_band_eV": [4.673, 4.606, 4.56]}, "biaxial_strain_on_(0 0 1)": {"strain_%": [-2.0, -1.0, 0.0, 1.0, 2.0], "stress_GPa": [-8.91, -4.41, 0.0, 4.24, 8.28], "volume_change_per_unit_strain": 1.08, "band_gap_eV": [5.882, 5.782, 5.718, 5.67, 5.63], "rise_of_the_valence_top_beyond_its_mean_slope_meV": [-37, -8, 0, -7, -28], "charge_+1": {"change_in_formation_energy_meV": [-313, -130, 0, 87, 136], "the_same_at_the_conduction_band_meV": [-149, -66, 0, 39, 48], "mean_distance_from_Nb_to_its_5_nearest_O_Å": [2.042, 2.046, 2.051, 2.055, 2.059], "mean_distance_from_an_empty_site_of_O_to_its_neighbours_Å": [2.209, 2.217, 2.227, 2.238, 2.249]}, "charge_0": {"change_in_formation_energy_meV": [-142, -56, 0, 29, 33], "mean_distance_from_Nb_to_its_6_nearest_O_Å": [2.116, 2.123, 2.132, 2.142, 2.152], "mean_distance_from_an_empty_site_of_O_to_its_neighbours_Å": [2.16, 2.168, 2.178, 2.188, 2.198]}, "charge_-1": {"change_in_formation_energy_meV": [32, 26, 0, -41, -98], "mean_distance_from_Nb_to_its_6_nearest_O_Å": [2.177, 2.186, 2.196, 2.207, 2.219], "mean_distance_from_an_empty_site_of_O_to_its_neighbours_Å": [2.121, 2.131, 2.141, 2.152, 2.162]}, "(+1/0)_above_the_valence_band_eV": [4.047, 3.95, 3.876, 3.818, 3.774], "(0/-1)_above_the_valence_band_eV": [4.78, 4.688, 4.606, 4.536, 4.475]}, "uniaxial_stress_along_[1 0 0]": {"strain_%": [-1.0, 0.0, 1.0], "stress_GPa": [-2.48, 0.0, 2.59], "volume_change_per_unit_strain": 0.49, "band_gap_eV": [5.737, 5.718, 5.7], "charge_+1": {"change_in_formation_energy_meV": [-58, 0, 51], "the_same_at_the_conduction_band_meV": [-39, 0, 33], "mean_distance_from_Nb_to_its_5_nearest_O_Å": [2.049, 2.051, 2.052], "mean_distance_from_an_empty_site_of_O_to_its_neighbours_Å": [2.223, 2.227, 2.232]}, "charge_0": {"change_in_formation_energy_meV": [-13, 0, 10], "mean_distance_from_Nb_to_its_6_nearest_O_Å": [2.13, 2.132, 2.135], "mean_distance_from_an_empty_site_of_O_to_its_neighbours_Å": [2.174, 2.178, 2.182]}, "charge_-1": {"change_in_formation_energy_meV": [40, 0, -41], "mean_distance_from_Nb_to_its_6_nearest_O_Å": [2.193, 2.196, 2.2], "mean_distance_from_an_empty_site_of_O_to_its_neighbours_Å": [2.138, 2.141, 2.144]}, "(+1/0)_above_the_valence_band_eV": [3.921, 3.876, 3.835], "(0/-1)_above_the_valence_band_eV": [4.659, 4.606, 4.556]}}, "run_times": ["HSE06 relaxation and search for lower states of the perfect supercell, in the DFT code (144 atoms): 42 s on one H200.", "HSE06 relaxation and search for lower states, in the DFT code, 3 runs (143 atoms): 41 to 67 s each on one H100.", "HSE06 relaxations and searches for lower states under strain of the perfect supercell, in the DFT code, 2 runs (144 atoms): 76 to 92 s each on one H200.", "HSE06 relaxations and searches for lower states under strain of the perfect supercell, in the DFT code (144 atoms): 138 s on one H100.", "HSE06 relaxations and searches for lower states under strain, in the DFT code, 3 runs (143 atoms): 307 to 377 s each on one H100.", "DD-r²SCAN relaxation and search for lower states of the perfect supercell, in the DFT code (144 atoms): 56 s on one H200.", "DD-r²SCAN relaxation and search for lower states, in the DFT code, 3 runs (143 atoms): 61 to 90 s each on one H100.", "r²SCAN relaxation and search for lower states of the perfect supercell, in the DFT code (144 atoms): 178 s on 16 vCPUs (AMD EPYC).", "r²SCAN relaxation and search for lower states, in the DFT code, 3 runs (143 atoms): 323 to 574 s each on 16 vCPUs (AMD EPYC 9755, Intel Xeon 6975P-C)."]}